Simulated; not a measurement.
{"series": "Pairs of B on a site of Si with a defect on a site of N in orthorhombic Si2N2O, at the charge 0", "what_changes": "the partner", "about": "These values are gathered from the members' own records, and the series may have further members that aren't given here. A pair of members is compared in the methods that have both. The methods disagree on it if two put it in opposite orders, each by more than any stated margin, and it's otherwise too close to tell if one is within that margin. Signs are counted likewise. A percentage is null where the mean size is within the margin. Agreement between methods doesn't show that they're right.", "quantities": [{"quantity": "the relaxation volume, in Å³", "methods_and_checks": ["Plane-wave PAW DFT, from supercells' stresses, with each method on its own lattice. Against measurements, and as a share of their mean size, HSE06 missed the volumes of 12 dopants in Si, Ge, GaAs and diamond by 20% on average, the pressure shifts of 16 levels in Si, Ge, GaAs and InP by 19%, and the traceless dipoles of 6 defects in Si and diamond by 26%, with every clear sign right. Most of those levels' shifts are largely the band's own. No other host was checked, and so no oxide or nitride."], "members": [{"member": "C on a site of N", "HSE06": -9.7, "DD-r²SCAN": -9.6, "r²SCAN": -9.4}, {"member": "O on a site of N", "HSE06": -6.5, "DD-r²SCAN": -6.5, "r²SCAN": -6.6, "HSEsol": -6.7}, {"member": "a vacancy of N", "HSE06": -10.9, "DD-r²SCAN": -10.8, "r²SCAN": -10.9}], "agreement": {"margin": 0.7, "all methods": {"on_each_member's_sign": {"agree": 3, "disagree": 0}, "on_each_pair's_order": {"agree": 3, "disagree": 0}}, "DD-r²SCAN against HSE06": {"on_each_member's_sign": {"agree": 3, "disagree": 0}, "on_each_pair's_order": {"agree": 3, "disagree": 0}, "mean_difference": 0.0667, "mean_absolute_difference_as_percent_of_the_mean_size": 0.7, "mean_absolute_difference_in_changes_between_members_as_percent_of_their_mean_size": 2.3}, "r²SCAN against HSE06": {"on_each_member's_sign": {"agree": 3, "disagree": 0}, "on_each_pair's_order": {"agree": 3, "disagree": 0}, "mean_difference": 0.0667, "mean_absolute_difference_as_percent_of_the_mean_size": 1.5, "mean_absolute_difference_in_changes_between_members_as_percent_of_their_mean_size": 9.1}}}]}